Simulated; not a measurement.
{"formula": "Y2(CO3)3", "space_group": "I2_13", "property": "orbital make-up of the electronic states", "method": {"name": "r²SCAN, with Löwdin's projections of the states", "program": "our DFT code", "known_error": "In our tests on 61 crystals, our DFT code and VASP agreed within 0.05 eV on a centre and 1 point on a share nine times in ten, but another choice of orbitals often changes a share by 10 to 60% of itself, and typically moves a centre by 0.1 eV, or by 0.3 for an early metal's d and 0.7 for a metal's p."}, "notes": ["Our DFT code projects the states on free atoms' orbitals, made orthogonal by Löwdin's method, and our own script averages over energy, so counts and shares are approximate.", "A shell's centre is the mean energy of the middle 80% of its filled states, over all its element's atoms, and its marks are the means around their 10% and 90% points. Its count includes its share of the bonds, so a formally empty shell has one too.", "What a shell has below the lowest energy that is counted, as in the 2s bands of N, O and F, is left out, so its count can be short.", "Energies are from the valence-band top, and states are counted down to −12 eV. A shell may have gaps between its marks, so its centre is a mean and needn't be a level. Weight in a distant band can pull a mark far out, and the centre too.", "The shares of the highest filled and the lowest empty state are means over any states that are degenerate with them. Those within 0.3 eV can differ, since a flatter band nearby can outweigh that state.", "The rest of the states lies in shells that aren't named, such as most elements' outer s, or in no orbital, as between the atoms. Most metals' empty p shells aren't projected on, so their neighbours' counts and shares take in part of that weight.", "The d shell of Y is wide enough to take in part of the neighbours' states, so its weight in the filled states can be too high.", "The remaining notes are on the crystal's structure and ground state.", "The gap in r²SCAN is typically 20 to 30% too narrow, by our tests."], "values": {"filled_shells": {"Y 4d": {"electrons_per_atom": 1.1, "centre_eV": -2.91, "lower_mark_eV": -6.9, "upper_mark_eV": -0.4}, "C 2p": {"electrons_per_atom": 1.4, "centre_eV": -5.21, "lower_mark_eV": -6.1, "upper_mark_eV": -4.7}, "O 2p": {"electrons_per_atom": 4.7, "centre_eV": -2.49, "lower_mark_eV": -6.5, "upper_mark_eV": -0.3}}, "shares_within_0.3_eV_of_the_valence_band_top_percent": {"O 2p": 94, "Y 4d": 4, "the rest": 1}, "shares_within_0.3_eV_of_the_conduction_band_bottom_percent": {"Y 4d": 40, "C 2p": 35, "O 2p": 18, "the rest": 7}, "shares_of_the_highest_filled_state_percent": {"O 2p": 95, "Y 4d": 3, "the rest": 2}, "shares_of_the_lowest_empty_state_percent": {"Y 4d": 40, "C 2p": 38, "O 2p": 17, "the rest": 6}}, "structure": {"cell": {"a": 9.12}, "sites": [["Y", "8a", 0.0281, 0.0281, 0.0281], ["C", "12b", 0.3371, 0, 0.25], ["O", "12b", 0.4778, 0, 0.25], ["O", "24c", 0.0032, 0.3723, 0.2694]], "relaxed_in": "r²SCAN", "starting_structure": "a guess, made by putting other elements into another crystal's structure, and relaxing or resizing it with learned potentials"}, "ground_state": {"method": "r²SCAN", "program": "our DFT code", "energy_above_hull_meV_per_atom": 0, "magnetic_order": "none"}, "run_times": {"this_property": ["Our DFT code, r²SCAN single point with density of states (28 atoms, 4×4×4 k-mesh, 9×9×9 k-mesh for the density of states): 28 s on 16 vCPUs (AMD EPYC)."]}}